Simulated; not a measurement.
{"formula": "Rb2LiZnF6", "space_group": "R-3m", "property": "magnetic ground state among collinear orders", "method": {"name": "r²SCAN", "program": "dft", "known_error": "On oxides and halides that come out as metals without a U in our tests, it told rightly whether a magnet has a net moment or is an antiferromagnet in 25 of 44, and gave moments to 32 of 38 that have no magnetic order. Its competing phases and elements may have used any of our builds. Put on one zero, their energies agreed within 0.13 meV per atom in nine of ten, but about one magnetic run in fifty ended in another state."}, "notes": ["The moments are spins alone, and a site's is that within a sphere whose radius is about 0.4 of its atom's shortest bond.", "A label such as Zn1 counts that element's sites, in the structure's order.", "Without a U, r²SCAN can turn an insulating oxide or halide with moments into a metal.", "r²SCAN can give a metal moments that are too large, or that the real one lacks, and can choose the wrong order."], "caution": "Some of these results are doubtful; see the notes after them.", "structure": {"cell": {"a": 5.835, "c": 28.654}, "sites": [["Rb", "6c", 0, 0, 0.1256], ["Rb", "6c", 0, 0, 0.287], ["Li", "6c", 0, 0, 0.4047], ["Zn", "3a", 0, 0, 0], ["Zn", "3b", 0, 0, 0.5], ["F", "18h", 0.1499, 0.8501, 0.4589], ["F", "18h", 0.1607, 0.8393, 0.039]], "relaxed_in": "r²SCAN", "starting_structure": "a guess, made by putting other elements into another crystal's structure, and relaxing or resizing it with learned potentials"}, "values": {"magnetic_order": "ferromagnetic", "kind_of_order_is_decided_in_this_method": false, "net_moment_μB_per_formula_unit": 1.0, "magnetisation_T": 0.083, "site_moments_μB": {"Zn1": 0.22, "Zn2": 0.31, "F1": 0.15, "F2": 0.1}, "spin_polarisation_at_fermi_level_percent": -100, "whole_band_gap_of_the_insulating_spin_eV": 7.78, "list_of_orders": [{"order": "parallel spins", "energy_meV_per_magnetic_atom": 0}, {"order": "spins opposed in none of the Zn1–Zn1 pairs at 5.84 Å and half of the Zn1–Zn2 pairs at 5.84 Å", "energy_meV_per_magnetic_atom": 2.1}, {"order": "spins opposed in none of the Zn1–Zn1 pairs at 5.84 Å and all of the Zn1–Zn2 pairs at 5.84 Å", "energy_meV_per_magnetic_atom": 4.0}]}, "ground_state": {"method": "r²SCAN", "program": "dft", "energy_above_hull_meV_per_atom": 7}, "notes_on_the_results": {"notes": ["By their coarse meshes of k-points, the list's energies can be several meV off.", "The polarisation is averaged over about 0.1 eV, and is negative since it favours the minority spin.", "The magnetic order is undecided, since the lowest states are too close to rank with confidence. One of them has opposed spins and no net moment, and the values are for another.", "This is the lowest state found from 11 collinear starts. The list's distances and energies, per Zn, are from rougher runs with fewer k-points, on the structure relaxed from parallel spins. With the full k-points, and relaxed only where that promised a gain, the best other state of short period (spins opposed in none of the Zn1–Zn1 pairs at 5.84 Å and all of Zn1–Zn2 at 5.84 Å) lies 4.0 meV per Zn higher. An order that turns over less often, as with two layers up and two down, or unevenly, as with one spin in four, lies closer to parallel spins, at +2.1 meV per Zn with the full k-points, but isn't counted as the best other state. The list leaves out further states, from +8.7 up.", "The Zn ions lie on a symmetry axis and, by a rough count from the net moment, may have their d level partly filled. Uniform strains that split it led to no clearly lower state, but no run started from a Jahn–Teller distortion that alternates from ion to ion. So r²SCAN could have missed a gap that needs such a distortion, or an order of the orbitals or charges.", "It is a half-metal, with its gap in the majority spin."]}}